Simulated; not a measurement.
{"formula": "Y2Ni5C3", "space_group": "P4/mbm", "property": "orbital make-up of the electronic states", "method": {"name": "r²SCAN, with Löwdin's projections of the states", "program": "our DFT code", "known_error": "In our tests on 61 crystals, our DFT code and VASP agreed within 0.05 eV on a centre and 1 point on a share nine times in ten, but another choice of orbitals often changes a share by 10 to 60% of itself, and typically moves a centre by 0.1 eV, or by 0.3 for an early metal's d and 0.7 for a metal's p."}, "notes": ["Our DFT code projects the states on free atoms' orbitals, made orthogonal by Löwdin's method, and our own script averages over energy, so counts and shares are approximate.", "A shell's centre is the mean energy of the middle 80% of its filled states, over all its element's atoms, and its marks are the means around their 10% and 90% points. Its count includes its share of the bonds, so a formally empty shell has one too.", "Energies are from the Fermi level, and states are counted down to −12 eV, or −17 for Y 4d and C 2p. A shell may have gaps between its marks, so its centre is a mean and needn't be a level. Weight in a distant band can pull a mark far out, and the centre too.", "Densities of states are of both spins, and are converged to about 5%, except beside narrow peaks and in dips. Those at the Fermi level are averaged over about 0.1 eV, so beside a steep edge they take in its tail.", "The rest of the states lies in shells that aren't named, such as most elements' outer s, or in no orbital, as between the atoms. Most metals' empty p shells aren't projected on, so their neighbours' counts and shares take in part of that weight.", "The d shell of Y is wide enough to take in part of the neighbours' states, so its weight in the filled states and at the Fermi level can be too high."], "values": {"filled_shells": {"Y 4d": {"electrons_per_atom": 2.0, "centre_eV": -2.86, "lower_mark_eV": -7.5, "upper_mark_eV": -0.6}, "Ni 3d": {"electrons_per_atom": 8.7, "centre_eV": -2.21, "lower_mark_eV": -4.2, "upper_mark_eV": -0.9}, "C 2p": {"electrons_per_atom": 3.5, "centre_eV": -5.46, "lower_mark_eV": -8.6, "upper_mark_eV": -1.7}}, "states_at_the_fermi_level_per_eV_per_atom": 0.3, "mean_states_per_eV_per_atom_in_ranges_from_the_fermi_level": {"−1.5 to 0 eV": 0.85, "−0.3 to 0 eV": 0.5, "0 to 0.3 eV": 0.26, "0 to 1.5 eV": 0.37}, "shares_at_the_fermi_level_percent": {"Ni 3d": 56, "C 2p": 16, "Y 4d": 14, "the rest": 14}, "states_at_the_fermi_level_per_eV_per_atom_of_its_element": {"Y 4d": 0.21, "Ni 3d": 0.33, "C 2p": 0.16}}, "structure": {"cell": {"a": 8.159, "c": 3.818}, "sites": [["Y", "4g", 0.1564, 0.6564, 0], ["Ni", "2a", 0, 0, 0], ["Ni", "8j", 0.0782, 0.2118, 0.5], ["C", "2b", 0, 0, 0.5], ["C", "4h", 0.4408, 0.9408, 0.5]], "relaxed_in": "r²SCAN", "starting_structure": "a guess, made by putting other elements into another crystal's structure, and relaxing or resizing it with learned potentials"}, "ground_state": {"method": "r²SCAN", "program": "our DFT code", "energy_above_hull_meV_per_atom": 0, "magnetic_order": "none"}, "notes_on_the_results": {"notes": ["Within 1.5 eV of the Fermi level the density of states, per eV and atom and averaged over about 0.1 eV, is highest (1.66) at the lower end of that range. Within 1.5 eV of the Fermi level it is lowest (0.27) at +0.10 eV."]}, "run_times": {"this_property": ["Our DFT code, r²SCAN single point with density of states (20 atoms, 225 k-points, 1,088-point k-mesh for the density of states): 33 s on 16 vCPUs (AMD EPYC)."]}}